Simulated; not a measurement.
{"formula": "La2GeB2O8", "space_group": "Pbcn", "property": "elastic stiffness", "method": {"name": "r²SCAN, from the stresses under strains of about 1% with the atoms relaxed, at 0 K", "program": "dft", "known_error": "In our tests of r²SCAN on semiconductors and insulators without moments, the bulk modulus was typically 6% from the measured one (167 crystals), and the shear modulus 4%, mostly too high (57)."}, "notes": ["The constants are the independent ones, in Voigt's notation, with x along a and y in the plane of a and b.", "The first three moduli are a polycrystal's, as Hill's means of Reuss's and Voigt's bounds, and they give the sound speeds and the Debye temperature. The hydrostatic bulk modulus is a single crystal's, in the limit of zero pressure. The minimum conductivity is Cahill's estimate of what vibrations alone would carry in the same solid fully disordered, at high temperature, and isn't the crystal's.", "An elastically stable crystal can still have unstable vibrations.", "The remaining notes are on the crystal's structure and ground state.", "The gap in r²SCAN is typically 20 to 30% too narrow, by our tests."], "values": {"bulk_modulus_GPa": 133, "shear_modulus_GPa": 65.7, "young_modulus_GPa": 169, "poisson_ratio": 0.29, "elastically_stable": true, "elastic_constants_GPa": {"C11": 292, "C12": 102, "C13": 89.5, "C22": 216, "C23": 83.0, "C33": 176, "C44": 65.9, "C55": 60.7, "C66": 69.4}, "density_g_per_cm3": 5.43, "hydrostatic_bulk_modulus_GPa": 130, "bulk_modulus_bounds_GPa": [130, 137], "shear_modulus_bounds_GPa": [64.9, 66.5], "universal_anisotropy_index": 0.18, "bulk_over_shear_modulus": 2.03, "young_moduli_along_x_y_z_GPa": [227, 162, 134], "linear_compressibilities_along_x_y_z_per_TPa": [1.38, 2.52, 3.79], "longitudinal_sound_speed_km_per_s": 6.38, "transverse_sound_speed_km_per_s": 3.48, "mean_sound_speed_km_per_s": 3.88, "debye_temperature_K": 508, "minimum_lattice_thermal_conductivity_W_per_m_K": 1.4}, "structure": {"cell": {"a": 13.911, "b": 4.55, "c": 9.665}, "sites": [["La", "8d", 0.1404, 0.041, 0.0263], ["Ge", "4c", 0, 0.5783, 0.25], ["B", "8d", 0.2005, 0.4653, 0.2947], ["O", "8d", 0.0051, 0.2057, 0.8971], ["O", "8d", 0.1056, 0.3588, 0.2338], ["O", "8d", 0.193, 0.4614, 0.4425], ["O", "8d", 0.2226, 0.235, 0.7387]], "relaxed_in": "r²SCAN", "starting_structure": "a guess, made by putting other elements into another crystal's structure, and relaxing or resizing it with learned potentials"}, "ground_state": {"method": "r²SCAN", "program": "dft", "energy_above_hull_meV_per_atom": 2, "magnetic_order": "none"}, "run_times": {"this_property": ["r²SCAN relaxation in a fixed cell for the elastic constants, 7 runs (52 atoms, 40 k-points): from 33 s to 1.7 min (both of those: 6 steps) on 16 vCPUs, summing to 7.5 min."]}}